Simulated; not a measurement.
{"material": "Pnnm FeSe₂(101) on I-4 ZnGa₂Te₄(100)", "family": "junctions of semiconductors and insulators", "design": {"substrate": "ZnGa2Te4", "film": "FeSe2", "fit": 1}, "method": "One abrupt interface between two stoichiometric slabs in vacuum, at 0 K, with the film strained to the substrate. Indices are on the axes of each space group's standard setting. Each crystal was relaxed beforehand in r²SCAN+rVV10 in VASP. The learned potential PET-MAD ranked its faces and endings, and with D3 chose the arrangement, and but for magnetic metals and some other magnets set the film's thinning and inner displacements and each slab's far face, which DFT holds as they are. r²SCAN+rVV10 in our DFT code (PAW, 480 eV, dipole correction) relaxed up to 6 Å on each side of the interface, and the same atoms of each slab alone, for up to three pairs of endings. The values are those of the pair with the highest work of separation less the cost of its two cuts, which is the potential's less what the bare slabs gain in DFT. Band edges are those of the unstrained bulk crystals in HSE06, plus any spin–orbit shift, lined up by the atoms' potentials in each slab's middle, and followed to the interface along any field there. The spin–orbit shifts of ZnGa₂Te₄ and FeSe₂ are from r²SCAN in VASP.", "check_against_measurements": {"summary": "The valence offsets were compared with published measurements on 103 pairs, whatever face was measured, and the conduction offsets on 40, many of them derived from measured gaps. They were 0.91 and 0.93 eV off (root mean square). Half of the valence offsets were within 0.38 eV, but 19 missed by over 1 eV, and the worst by 3.9 eV. Sorted afterwards, those with a face that is said to be made neutral by a partly filled plane, or with a warning of a field, did no better than predicting no change, and those with a gap of over 6 eV were about 1.2 eV off. The work and the dipole are unchecked. About a fifth of the library was added after this comparison: most of its magnets, ordered alloys and semimetals, every crystal of over 24 atoms, and those with Pr, Nd or a noble gas.", "properties": {"valence offset": {"bar": "missed, with a mean error in a change of 0.92 eV, against a bar of 0.35 and 1.76 for predicting no change", "least_change_taken_as_resolved": "0.95 eV"}, "conduction offset": {"bar": "missed, with a mean error in a change of 0.70 eV, against a bar of 0.35 and 1.42 for predicting no change", "least_change_taken_as_resolved": "0.95 eV"}}}, "known_limit": "Our DFT code often warns that a k-mesh, which is shifted off Γ, lacks the crystal's symmetry. For 107 bulk crystals with that warning, the HSE06 gaps were within 0.1 eV of VASP's. Its effect on the slabs is untested.", "warnings": ["Nothing tests how far the two crystals would react in time, or whether this interface could be grown. Other faces, endings or oxygen contents can give very different values."], "caution": "Some of these results are doubtful; see the notes after them.", "substrate": {"formula": "ZnGa2Te4", "space_group": "I-4", "lattice_lengths_A": [5.977, 5.977, 11.822], "face": "(100)", "cells_in_the_ending": 1, "outer_planes_before_relaxing": "Te₂, ZnGa₂ at 1.6 Å, Te₄ at 3.1 Å (the cut goes through a plane of Te₄, and leaves it partly filled, with Te₂)", "on_the_relaxed_bare_face": "each element's outermost atom lies at a depth of 0.0 Å for Te, 1.5 Å for Ga and 2.0 Å for Zn", "hse06_gap_eV": 1.54, "r2scan_rvv10_gap_without_spin_orbit_coupling_eV": 1.39, "spin_orbit_coupling_included": true, "bare_ionisation_energy_eV": 5.7, "bare_electron_affinity_eV": 4.16}, "film": {"formula": "FeSe2", "space_group": "Pnnm", "lattice_lengths_A": [4.77, 5.745, 3.572], "face": "(101)", "cells_in_the_ending": 1, "outer_planes_before_relaxing": "Se₂, Fe₂ at 0.6 Å, Se₂ at 1.2 Å, Se₂ at 2.9 Å", "on_the_relaxed_bare_face": "each element's outermost atom lies at a depth of 0.0 Å for Se and 0.7 Å for Fe", "note": "The lattice lengths are the unstrained crystal's, and the bare levels the strained film's.", "hse06_gap_eV": 1.55, "r2scan_rvv10_gap_without_spin_orbit_coupling_eV": 0.79, "spin_orbit_coupling_included": true, "bare_ionisation_energy_eV": 5.49, "bare_electron_affinity_eV": 3.94}, "fit": "2 cells of FeSe₂(101) on 1 of ZnGa₂Te₄(100), with [10-1] along [010], in 70.7 Å² and 152 atoms; the film is strained by +2.9% and +0.3% in the plane and −0.4% along its normal", "values": {"valence_offset_eV": 0.58, "conduction_offset_eV": 0.6, "work_of_separation_J_per_m2": 0.42, "shortest_distance_across_A": 2.58, "interface_dipole_eV": 0.37, "alignment": "staggered (type II), with the lower conduction edge in ZnGa₂Te₄ and the higher valence edge in FeSe₂"}, "standard_errors": {}, "definitions": {"valence_offset_eV": "The film's valence edge less the substrate's.", "conduction_offset_eV": "The film's conduction edge less the substrate's.", "work_of_separation_J_per_m2": "The energy to part the interface into two relaxed slabs, with the film still strained.", "shortest_distance_across_A": "The shortest distance between an atom of the substrate and one of the film.", "interface_dipole_eV": "How far joining raises the film's levels against the substrate's, from where a common vacuum level puts them."}, "search": ["the learned potential PET-MAD, with D3's dispersion, relaxed 32 placings, and has a work of separation of 0.40 J/m² for this one", "ZnGa₂Te₄ ends, before relaxing and in one cell of its face, in Te₂, ZnGa₂ at 1.6 Å, Te₄ at 3.1 Å (the cut goes through a plane of Te₄, and leaves it partly filled, with Te₂)", "FeSe₂ ends, before relaxing and in one cell of its face, in Se₂, Fe₂ at 0.6 Å, Se₂ at 1.2 Å, Se₂ at 2.9 Å"], "other_endings": [], "bonding": "shortest distance across 2.58 Å (Fe–Te, the film's atom first); contacts within 1.17 times their covalent radii and 0.7 Å of both atoms' shortest: Fe–Te 2.8 per nm² at 2.58–2.61 Å", "structure": {"cell_A": [[5.977, 0.0, 0.0], [0.0, 11.822, 0.0], [0.0, 0.0, 60.48]], "symbols": "Te Te Zn Ga Ga Te Te Te Te Zn Ga Ga Te Te Te Te Zn Ga Ga Te Te Te Te Zn Ga Ga Te Te Te Te Zn Ga Ga Te Te Te Te Zn Ga Ga Te Te Te Te Zn Ga Ga Te Te Te Te Zn Ga Ga Te Te Se Se Fe Fe Se Se Se Se Fe Fe Se Se Se Se Fe Fe Se Se Se Se Fe Fe Se Se Se Se Fe Fe Se Se Se Se Fe Fe Se Se Se Se Fe Fe Se Se Se Se Fe Fe Se Se Se Se Fe Fe Se Se Se Se Fe Fe Se Se Se Se Fe Fe Se Se Se Se Fe Fe Se Se Se Se Fe Fe Se Se Se Se Fe Fe Se Se Se Se Fe Fe Se Se Se Se Fe Fe Se Se", "substrate_atoms": 56, "positions_from_the_learned_potential_A": [[4.54, 7.31, 6.68], [1.43, 10.42, 6.77], [3.37, 6.39, 8.7], [2.61, 11.37, 8.77], [5.94, 8.8, 8.19], [1.42, 1.61, 9.77], [4.58, 4.33, 9.79], [4.48, 10.18, 10.03], [1.5, 7.57, 10.04], [0.01, 0.04, 11.42], [0.01, 5.9, 11.41], [3.0, 2.97, 11.41], [4.4, 7.49, 12.81], [1.6, 10.25, 12.82], [1.39, 4.33, 12.99], [4.57, 1.58, 13.01], [2.99, 5.91, 14.4], [2.99, 11.82, 14.4], [5.98, 8.87, 14.4], [1.41, 1.58, 15.79], [4.58, 4.33, 15.81], [4.38, 10.25, 15.98], [1.58, 7.49, 16.0], [5.98, 11.82, 17.39], [5.98, 5.91, 17.39], [2.99, 2.96, 17.39], [4.4, 7.49, 18.78], [1.6, 10.25, 18.8], [1.39, 4.33, 18.97], [4.57, 1.58, 18.99], [2.99, 5.91, 20.38], [2.99, 11.82, 20.38], [5.98, 8.87, 20.38], [1.41, 1.58, 21.77], [4.58, 4.33, 21.79], [4.38, 10.25, 21.96], [1.58, 7.49, 21.97], [5.98, 11.82, 23.37], [5.98, 5.91, 23.37], [2.99, 2.96, 23.37], [4.4, 7.49, 24.76], [1.6, 10.25, 24.78], [1.39, 4.33, 24.95], [4.57, 1.58, 24.96], [2.97, 5.94, 26.35], [2.99, 11.8, 26.36], [5.97, 8.87, 26.32], [1.51, 1.67, 27.76], [4.52, 4.22, 27.72], [4.39, 10.19, 27.95], [1.55, 7.55, 27.99], [5.73, 0.34, 29.03], [0.19, 5.61, 29.07], [3.05, 2.9, 29.6], [1.96, 5.01, 30.82], [4.09, 0.88, 30.91], [5.68, 0.68, 53.8], [2.69, 11.13, 53.8], [4.82, 10.44, 53.09], [1.83, 1.38, 53.09], [4.04, 2.26, 52.74], [1.05, 3.65, 52.74], [1.76, 0.69, 50.97], [4.74, 11.13, 50.97], [0.92, 10.34, 50.43], [3.91, 1.48, 50.43], [0.11, 2.26, 49.82], [3.1, 3.65, 49.82], [3.89, 0.71, 48.18], [0.91, 11.11, 48.18], [3.08, 10.35, 47.58], [0.09, 1.48, 47.58], [2.27, 2.25, 46.98], [5.26, 3.67, 46.98], [0.06, 0.71, 45.34], [3.05, 11.11, 45.33], [5.23, 10.35, 44.73], [2.24, 1.48, 44.73], [4.41, 2.25, 44.13], [1.43, 3.67, 44.13], [2.21, 0.71, 42.49], [5.2, 11.11, 42.49], [1.4, 10.35, 41.88], [4.38, 1.48, 41.89], [0.58, 2.25, 41.28], [3.57, 3.67, 41.28], [4.36, 0.71, 39.64], [1.37, 11.11, 39.64], [3.55, 10.35, 39.04], [0.55, 1.48, 39.04], [2.73, 2.25, 38.44], [5.72, 3.67, 38.43], [0.53, 0.71, 36.79], [3.53, 11.13, 36.8], [5.71, 10.35, 36.18], [2.71, 1.48, 36.21], [4.89, 2.24, 35.59], [1.89, 3.66, 35.6], [2.6, 0.7, 33.96], [5.6, 11.11, 33.86], [1.84, 10.25, 33.51], [4.83, 1.54, 33.35], [1.04, 2.2, 32.74], [4.06, 3.69, 32.81], [5.68, 6.59, 53.8], [2.69, 5.22, 53.8], [4.82, 4.53, 53.09], [1.83, 7.29, 53.09], [4.04, 8.17, 52.74], [1.05, 9.56, 52.74], [1.76, 6.6, 50.97], [4.74, 5.21, 50.97], [0.92, 4.43, 50.43], [3.91, 7.39, 50.43], [0.11, 8.17, 49.82], [3.1, 9.56, 49.82], [3.89, 6.62, 48.18], [0.91, 5.2, 48.18], [3.08, 4.44, 47.58], [0.09, 7.39, 47.58], [2.27, 8.16, 46.98], [5.26, 9.58, 46.98], [0.06, 6.62, 45.34], [3.05, 5.2, 45.33], [5.23, 4.44, 44.73], [2.24, 7.39, 44.73], [4.41, 8.16, 44.13], [1.43, 9.58, 44.13], [2.21, 6.62, 42.49], [5.2, 5.2, 42.49], [1.4, 4.44, 41.88], [4.38, 7.39, 41.89], [0.58, 8.16, 41.28], [3.57, 9.58, 41.28], [4.36, 6.62, 39.64], [1.37, 5.2, 39.64], [3.55, 4.44, 39.04], [0.55, 7.39, 39.04], [2.73, 8.16, 38.44], [5.72, 9.58, 38.43], [0.54, 6.61, 36.8], [3.52, 5.2, 36.78], [5.71, 4.43, 36.2], [2.71, 7.39, 36.19], [4.88, 8.17, 35.64], [1.89, 9.56, 35.64], [2.62, 6.62, 33.9], [5.63, 5.23, 33.93], [1.84, 4.36, 33.36], [4.82, 7.48, 33.51], [0.98, 8.18, 32.8], [3.96, 9.54, 32.81]], "relaxed_positions_A": [[4.54, 7.31, 6.68], [1.43, 10.42, 6.77], [3.37, 6.39, 8.7], [2.61, 11.37, 8.77], [5.94, 8.8, 8.19], [1.42, 1.61, 9.77], [4.58, 4.33, 9.79], [4.48, 10.18, 10.03], [1.5, 7.57, 10.04], [0.01, 0.04, 11.42], [0.01, 5.9, 11.41], [3.0, 2.97, 11.41], [4.4, 7.49, 12.81], [1.6, 10.25, 12.82], [1.39, 4.33, 12.99], [4.57, 1.58, 13.01], [2.99, 5.91, 14.4], [2.99, 11.82, 14.4], [5.98, 8.87, 14.4], [1.41, 1.58, 15.79], [4.58, 4.33, 15.81], [4.38, 10.25, 15.98], [1.58, 7.49, 16.0], [5.98, 11.82, 17.39], [5.98, 5.91, 17.39], [2.99, 2.96, 17.39], [4.4, 7.49, 18.78], [1.6, 10.25, 18.8], [1.39, 4.33, 18.97], [4.57, 1.58, 18.99], [2.99, 5.91, 20.38], [2.99, 11.82, 20.38], [5.98, 8.87, 20.38], [1.41, 1.58, 21.77], [4.58, 4.33, 21.79], [4.38, 10.25, 21.96], [1.58, 7.49, 21.97], [5.98, 11.82, 23.37], [5.98, 5.91, 23.37], [2.99, 2.96, 23.37], [4.4, 7.49, 24.76], [1.6, 10.25, 24.78], [1.39, 4.33, 24.95], [4.57, 1.58, 24.96], [2.98, 5.94, 26.38], [2.98, 11.81, 26.38], [5.97, 8.87, 26.33], [1.52, 1.7, 27.76], [4.51, 4.25, 27.77], [4.42, 10.21, 27.94], [1.55, 7.56, 27.98], [5.75, 0.38, 29.05], [0.19, 5.63, 29.12], [3.06, 2.9, 29.68], [1.99, 5.05, 30.87], [4.09, 0.83, 30.92], [5.69, 0.67, 53.78], [2.7, 11.12, 53.78], [4.83, 10.43, 53.08], [1.84, 1.37, 53.08], [4.05, 2.25, 52.72], [1.06, 3.63, 52.72], [1.77, 0.68, 50.95], [4.75, 11.11, 50.95], [0.93, 10.33, 50.41], [3.92, 1.46, 50.41], [0.12, 2.25, 49.8], [3.11, 3.64, 49.8], [3.9, 0.69, 48.16], [0.92, 11.1, 48.16], [3.09, 10.34, 47.56], [0.1, 1.47, 47.56], [2.28, 2.24, 46.96], [5.27, 3.65, 46.96], [0.07, 0.69, 45.32], [3.06, 11.1, 45.31], [5.24, 10.34, 44.71], [2.25, 1.47, 44.71], [4.42, 2.24, 44.11], [1.44, 3.65, 44.11], [2.22, 0.69, 42.47], [5.21, 11.1, 42.47], [1.41, 10.34, 41.87], [4.4, 1.47, 41.87], [0.59, 2.24, 41.26], [3.58, 3.65, 41.26], [4.37, 0.69, 39.62], [1.38, 11.1, 39.62], [3.56, 10.34, 39.02], [0.56, 1.47, 39.02], [2.74, 2.24, 38.42], [5.73, 3.65, 38.41], [0.53, 0.7, 36.77], [3.53, 11.12, 36.78], [5.71, 10.33, 36.17], [2.71, 1.47, 36.18], [4.88, 2.23, 35.56], [1.89, 3.65, 35.57], [2.61, 0.7, 33.94], [5.61, 11.11, 33.85], [1.83, 10.25, 33.48], [4.82, 1.51, 33.33], [1.02, 2.21, 32.7], [4.05, 3.67, 32.78], [5.69, 6.58, 53.78], [2.7, 5.21, 53.78], [4.83, 4.52, 53.08], [1.84, 7.28, 53.08], [4.05, 8.16, 52.72], [1.06, 9.55, 52.72], [1.77, 6.59, 50.95], [4.75, 5.2, 50.95], [0.93, 4.42, 50.41], [3.92, 7.38, 50.41], [0.12, 8.16, 49.8], [3.11, 9.55, 49.8], [3.9, 6.61, 48.16], [0.92, 5.19, 48.16], [3.09, 4.42, 47.56], [0.1, 7.38, 47.56], [2.28, 8.15, 46.96], [5.27, 9.57, 46.96], [0.07, 6.61, 45.32], [3.06, 5.19, 45.31], [5.24, 4.42, 44.71], [2.25, 7.38, 44.71], [4.42, 8.15, 44.11], [1.44, 9.57, 44.11], [2.22, 6.61, 42.47], [5.21, 5.19, 42.47], [1.41, 4.42, 41.87], [4.4, 7.38, 41.87], [0.59, 8.15, 41.26], [3.58, 9.57, 41.26], [4.37, 6.61, 39.62], [1.38, 5.19, 39.62], [3.56, 4.42, 39.02], [0.56, 7.38, 39.02], [2.74, 8.15, 38.42], [5.73, 9.57, 38.41], [0.54, 6.6, 36.78], [3.53, 5.19, 36.77], [5.71, 4.42, 36.18], [2.72, 7.38, 36.18], [4.86, 8.16, 35.62], [1.87, 9.55, 35.61], [2.63, 6.6, 33.89], [5.64, 5.21, 33.92], [1.84, 4.37, 33.36], [4.83, 7.46, 33.49], [0.94, 8.18, 32.8], [3.93, 9.51, 32.8]], "largest_force_eV_per_A": 0.012}, "notes_on_the_results": {"warnings": ["ZnGa₂Te₄'s bare levels, and so the dipole, are those of its partly filled plane, and may be far from a real surface's. So may the line-up, where the crystals hardly bond.", "The comparison with measurements had no search of the whole zone, and took every spin–orbit shift from r²SCAN, so it doesn't test how the edges of FeSe₂ are found here."]}, "run_times": ["structure search with the learned potential PET-MAD and D3 (152 atoms): 266 s on 16 vCPUs (Intel Xeon).", "r²SCAN+rVV10 potentials and edges of a bulk crystal in our DFT code, 2 runs (6 to 7 atoms): 6 to 7 s each on 16 vCPUs (AMD EPYC).", "HSE06 band edges of a bulk crystal in our DFT code, 2 runs (6 to 7 atoms): 12 to 13 s each on 16 vCPUs (AMD EPYC).", "r²SCAN+rVV10 relaxation of a slab in our DFT code, 3 runs (56 to 152 atoms): 93 to 1,167 s each on 16 vCPUs (AMD EPYC).", "r²SCAN+rVV10 single point of a slab in our DFT code, 3 runs (56 to 152 atoms): 53 to 385 s each on 16 vCPUs (AMD EPYC).", "HSE06 band edges of ZnGa₂Te₄, at listed points and over the zone, in our DFT code (7 atoms): 18 s on 16 vCPUs (Intel Xeon).", "HSE06 band edges of FeSe₂, at listed points and over the zone, in our DFT code (6 atoms): 11 s on 16 vCPUs (AMD EPYC)."]}